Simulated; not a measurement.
{"formula": "MgWNi6", "space_group": "P4/mmm", "property": "Bader charges", "method": {"name": "r²SCAN, with Bader's analysis of the density", "program": "our DFT code", "known_error": "In our tests on over 100 crystals, our DFT code's and VASP's mean charges of an element differed by 0.01 e in the median, and by about 0.3 e at most, in perchlorates, where our DFT code's match a calculation with all the electrons."}, "notes": ["Sites are numbered by element in the order of the structure's list, and are given only where an element's atoms differ by 0.05 e or more.", "A Bader charge is not an oxidation state: in a salt it's usually smaller, and in an alloy it also counts how the atoms share the space.", "Our own script averages the atoms' charges, and gives any maximum of the density on a bond between two like atoms of a non-metal or metalloid to those atoms.", "Electrons between the atoms, as in an electride, count as an atom's unless the density has a maximum there.", "The values leave out spin–orbit coupling."], "structure": {"cell": {"a": 3.604, "c": 7.153}, "sites": [["Mg", "1a", 0, 0, 0], ["W", "1b", 0, 0, 0.5], ["Ni", "1c", 0.5, 0.5, 0], ["Ni", "1d", 0.5, 0.5, 0.5], ["Ni", "4i", 0, 0.5, 0.2588]], "relaxed_in": "r²SCAN", "starting_structure": "a guess, made by putting other elements into a structure that a learned potential had relaxed, and scaling its cell"}, "values": {"mean_charges_e": {"Mg": 1.59, "W": 0.86, "Ni": -0.41}, "charges_of_unlike_sites_e": {"Ni1": -0.57, "Ni2": -0.25, "Ni3": -0.4}, "mean_basin_volumes_Å3": {"Mg": 4.8, "W": 13.2, "Ni": 12.5}}, "ground_state": {"method": "r²SCAN", "program": "our DFT code", "energy_above_hull_meV_per_atom": 6, "magnetic_order": "none"}, "run_times": {"this_property": ["Our DFT code, r²SCAN single point with Bader charges (8 atoms, 968 k-points): 69 s on 4 vCPUs (Intel Xeon)."]}}